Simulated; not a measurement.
{"property": "wetting of a surface by a metal: the energies of its first pseudomorphic layers", "metal": "Ir", "substrate": "Cu(110)", "series": ["Whole layers on Cu(110), by the metal", "Whole layers of Ir, by the substrate"], "slab": "The slab was cut from the bulk crystal, and its lowest 3 atoms are held. Its cell has 11 atoms.", "method": "Plane-wave PAW DFT, with a dipole correction, a 19×13 k-mesh and 0.15 eV of Gaussian smearing, from which the energies are extrapolated to none. r²SCAN+rVV10 (cutoff 570 eV) chose the structures. PBEsol (420 eV), rev-vdW-DF2 (420 eV) and RPBE (420 eV) relaxed those again wherever they give a value, with no wider search. Each of these has its own lattice constant. In the DFT code each final energy had a search for lower electronic states with collinear spins, which doesn't try every magnetic order. There is no spin–orbit, zero-point or thermal term, and no vibrations were calculated. The free atom is in each method's lowest state, which needn't be the real atom's.", "search": "Each layer has one atom in the face's smallest cell. It was relaxed from each deep hollow of the best stack so far. The stacks of two and three were also built whole on the clean slab, with each layer in either of its two deepest places, and relaxed. Each method then relaxed the best again from a shifted start with no symmetry, while the other places may be saddles. The buried layer began as the first, with its atom and the substrate's top one swapped. The face's smallest cell allows nothing with a longer period, such as a slightly denser or looser layer, a dislocation, a ripple, or an alloy or antiferromagnetic order within a layer, any of which could lie lower. The clean face is unreconstructed too, which favours wetting where the real one reconstructs.", "definitions": "A layer's energy is the best stack's with it less the best without it, for each atom, over the unstrained bulk metal. If the first is negative, a whole layer is lower than large islands on this bare surface, so the metal wets it in equilibrium. If it's positive, this pseudomorphic layer alone doesn't wet.", "known_errors": "This method missed our own mark against measurements. In r²SCAN+rVV10 the first layer's sign gave the observed growth in 29 of 35 pairs, and wrongly said 'wets' in 1 and 'does not wet' in 5, while guessing that metals alone are wetted gets 29. Most of the latter misses are cobalt's. Real growth needn't be in equilibrium, and no nitride or carbide was among those pairs. On twelve of their own faces, metals' layers, which should be zero, were within 0.04 eV of it (about 1% of their cohesive energies). The smallest cell can hold a layer that isn't stable. ", "layers'_energies_over_the_bulk_metal_eV": {"layer 1": {"r²SCAN+rVV10": 1.09, "PBEsol": 1.12, "rev-vdW-DF2": 1.11, "RPBE": 1.06}, "layer 2": {"r²SCAN+rVV10": 0.11, "PBEsol": 0.07, "rev-vdW-DF2": 0.02, "RPBE": -0.15}, "layer 3": {"r²SCAN+rVV10": 0.54, "PBEsol": 0.52, "rev-vdW-DF2": 0.47, "RPBE": 0.43}}, "agreement_on_the_sign": {"layer 1": "all 4 methods agree", "layer 2": "the methods disagree", "layer 3": "all 4 methods agree"}, "first_layer's_change_of_the_surface_energy_J_per_m2": {"r²SCAN+rVV10": 1.95, "PBEsol": 2.0, "rev-vdW-DF2": 1.94, "RPBE": 1.78}, "first_layer's_binding_against_free_atoms_eV": {"r²SCAN+rVV10": 6.49, "PBEsol": 7.25, "rev-vdW-DF2": 6.6, "RPBE": 5.47}, "first_layer_buried_under_the_substrate's_top_layer_over_lying_on_it_eV": {"r²SCAN+rVV10": -0.65, "PBEsol": -0.65, "rev-vdW-DF2": -0.64, "RPBE": -0.64}, "free_atom's_unpaired_electrons": {"r²SCAN+rVV10": 3.0, "PBEsol": 3.0, "rev-vdW-DF2": 3.0, "RPBE": 3.0}, "bulk_metal_cohesive_energy_eV": {"r²SCAN+rVV10": 7.58, "PBEsol": 8.38, "rev-vdW-DF2": 7.71, "RPBE": 6.53}, "in_r²SCAN+rVV10": {"surface_cell_ang": [[2.518, 0.0], [0.0, 3.561]], "bulk_metal": "fcc, with a = 3.834 Å", "principal_strains_of_the_layers_percent": {"against its own fcc (110)": [-7.1, -7.1]}, "clean_slab": {"work_function_eV": 4.39}, "with 1 layer": {"neighbours_beneath_from_the_first_layer_up": ["4 Cu at 2.54 Å and 1 Cu at 2.61 Å, and straight above Cu at a depth of 2.61 Å"], "bader_charges_from_the_first_layer_up_e": [-0.28], "Hirshfeld_moments_from_the_first_layer_up_muB": [0.0], "top_layer's_d_band_centre_within_-10_to_8_eV_of_the_Fermi_level_eV": -1.87, "work_function_eV": 5.55, "atoms_ang": ["Cu 0.000 0.000 2.000", "Cu 1.259 1.780 3.259", "Cu 0.000 0.000 4.518", "Cu 1.259 1.780 5.776", "Cu 0.000 0.000 7.037", "Cu 1.259 1.780 8.296", "Cu 0.000 0.000 9.554", "Cu 1.259 1.780 10.816", "Cu 0.000 0.000 12.070", "Cu 1.259 1.780 13.322", "Cu 0.000 0.000 14.620", "Ir 1.259 1.780 15.930"]}, "with 2 layers": {"neighbours_beneath_from_the_first_layer_up": ["4 Cu at 2.66 Å and 1 Cu at 2.74 Å, and straight above Cu at a depth of 2.74 Å", "4 Ir at 2.52 Å and 1 Cu at 2.79 Å, and straight above Cu at a depth of 2.79 Å"], "bader_charges_from_the_first_layer_up_e": [-0.16, -0.03], "Hirshfeld_moments_from_the_first_layer_up_muB": [0.0, 0.0], "top_layer's_d_band_centre_within_-10_to_8_eV_of_the_Fermi_level_eV": -2.64, "work_function_eV": 5.47, "atoms_ang": ["Cu 0.000 0.000 2.000", "Cu 1.259 1.780 3.259", "Cu 0.000 0.000 4.518", "Cu 1.259 1.780 5.776", "Cu 0.000 0.000 7.030", "Cu 1.259 1.780 8.290", "Cu 0.000 0.000 9.544", "Cu 1.259 1.780 10.805", "Cu 0.000 0.000 12.052", "Cu 1.259 1.780 13.323", "Cu 0.000 0.000 14.545", "Ir 1.259 1.780 16.065", "Ir 2.518 3.561 17.331"]}, "with 3 layers": {"neighbours_beneath_from_the_first_layer_up": ["4 Cu at 2.59 Å and 1 Cu at 2.64 Å, and straight above Cu at a depth of 2.64 Å", "4 Ir at 2.66 Å and 1 Cu at 2.93 Å, and straight above Cu at a depth of 2.93 Å", "4 Ir at 2.59 Å and 1 Ir at 2.91 Å, and straight above Ir at a depth of 2.91 Å"], "bader_charges_from_the_first_layer_up_e": [-0.23, 0.05, -0.05], "Hirshfeld_moments_from_the_first_layer_up_muB": [0.0, 0.0, 0.0], "top_layer's_d_band_centre_within_-10_to_8_eV_of_the_Fermi_level_eV": -2.32, "work_function_eV": 5.42, "atoms_ang": ["Cu 0.000 0.000 2.000", "Cu 1.259 1.780 3.259", "Cu 0.000 0.000 4.518", "Cu 1.258 1.780 5.776", "Cu -0.002 0.000 7.033", "Cu 1.255 1.780 8.292", "Cu -0.005 0.000 9.548", "Cu 1.253 1.780 10.812", "Cu -0.007 0.000 12.058", "Cu 1.251 1.780 13.329", "Cu -0.009 0.000 14.564", "Ir 1.250 1.780 15.970", "Ir 2.508 3.561 17.492", "Ir 3.767 5.341 18.882"]}, "with the buried layer": {"top_atoms_ang": ["Cu 0.000 0.000 12.086", "Cu 1.259 1.780 13.342", "Ir 0.000 0.000 14.789", "Cu 1.259 1.780 16.059"]}}, "run_times": ["r²SCAN+rVV10 relaxation of a bulk metal in the DFT code, 2 runs (1 atoms): 8 to 12 s each on 8 vCPUs (AMD EPYC).", "r²SCAN+rVV10 relaxation of a clean slab (11 atoms): 84 s on 16 vCPUs (AMD EPYC).", "r²SCAN+rVV10 relaxation of whole layers, with the search for lower states, in the DFT code, 16 runs (12 to 14 atoms): 293 to 927 s each on 8 vCPUs (AMD EPYC, AMD EPYC 9755, Intel Xeon).", "r²SCAN+rVV10 relaxation of whole layers from a shifted start, with no symmetry, in the DFT code, 5 runs (12 to 14 atoms): 75 to 239 s each on 8 vCPUs (AMD EPYC, AMD EPYC 9755).", "PBEsol relaxation of a bulk metal in the DFT code, 2 runs (1 atoms): 7 to 8 s each on 8 vCPUs (AMD EPYC).", "PBEsol relaxation of a clean slab (11 atoms): 15 s on 16 vCPUs (AMD EPYC).", "PBEsol relaxation of whole layers, with the search for lower states, in the DFT code, 4 runs (12 to 14 atoms): 77 to 115 s each on 8 vCPUs (AMD EPYC).", "PBEsol relaxation of whole layers from a shifted start, with no symmetry, in the DFT code, 4 runs (12 to 14 atoms): 41 to 69 s each on 8 vCPUs (AMD EPYC).", "rev-vdW-DF2 relaxation of a bulk metal in the DFT code, 2 runs (1 atoms): 7 to 8 s each on 8 vCPUs (AMD EPYC).", "rev-vdW-DF2 relaxation of a clean slab (11 atoms): 16 s on 16 vCPUs (AMD EPYC).", "rev-vdW-DF2 relaxation of whole layers, with the search for lower states, in the DFT code, 4 runs (12 to 14 atoms): 86 to 103 s each on 8 vCPUs (AMD EPYC).", "rev-vdW-DF2 relaxation of whole layers from a shifted start, with no symmetry, in the DFT code, 4 runs (12 to 14 atoms): 59 to 90 s each on 8 vCPUs (AMD EPYC).", "RPBE relaxation of a bulk metal in the DFT code, 2 runs (1 atoms): 6 to 9 s each on 8 vCPUs (AMD EPYC).", "RPBE relaxation of a clean slab (11 atoms): 14 s on 16 vCPUs (AMD EPYC).", "RPBE relaxation of whole layers, with the search for lower states, in the DFT code, 4 runs (12 to 14 atoms): 73 to 104 s each on 8 vCPUs (AMD EPYC).", "RPBE relaxation of whole layers from a shifted start, with no symmetry, in the DFT code, 4 runs (12 to 14 atoms): 43 to 89 s each on 8 vCPUs (AMD EPYC).", "r²SCAN+rVV10 single point of a clean slab, with the search for lower states, in the DFT code (11 atoms): 100 s on 16 vCPUs (AMD EPYC).", "r²SCAN+rVV10 states of a free atom in the DFT code (1 atoms): 242 s on 8 vCPUs (AMD EPYC).", "PBEsol single point of a clean slab, with the search for lower states, in the DFT code (11 atoms): 39 s on 16 vCPUs (AMD EPYC).", "PBEsol states of a free atom in the DFT code (1 atoms): 30 s on 8 vCPUs (AMD EPYC).", "rev-vdW-DF2 single point of a clean slab, with the search for lower states, in the DFT code (11 atoms): 42 s on 16 vCPUs (AMD EPYC).", "rev-vdW-DF2 states of a free atom in the DFT code (1 atoms): 164 s on 8 vCPUs (AMD EPYC).", "RPBE single point of a clean slab, with the search for lower states, in the DFT code (11 atoms): 42 s on 16 vCPUs (AMD EPYC).", "RPBE states of a free atom in the DFT code (1 atoms): 49 s on 8 vCPUs (AMD EPYC)."]}